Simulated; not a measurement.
{"material": "P-3m1 Ge₂Sb₂Te₅(0001) on I-42m Ag₂ZnSnS₄(110)", "family": "junctions of semiconductors and insulators", "design": {"substrate": "Ag2ZnSnS4", "film": "Ge2Sb2Te5", "fit": 1}, "method": "One abrupt interface between two stoichiometric slabs in vacuum, at 0 K, with the film strained to the substrate. Indices are on the axes of each space group's standard setting. Each crystal was relaxed beforehand in r²SCAN+rVV10 in VASP. The learned potential PET-MAD ranked its faces and endings, and with D3 chose the arrangement, and but for magnetic metals and some other magnets set the film's thinning and inner displacements and each slab's far face, which DFT holds as they are. r²SCAN+rVV10 in our DFT code (PAW, 480 eV, dipole correction) relaxed up to 6 Å on each side of the interface, and the same atoms of each slab alone, for up to three pairs of endings. The values are those of the pair with the highest work of separation less the cost of its two cuts, which is the potential's less what the bare slabs gain in DFT. Band edges are those of the unstrained bulk crystals in HSE06, plus any spin–orbit shift from r²SCAN in VASP, lined up by the atoms' potentials in each slab's middle, and followed to the interface along any field there.", "check_against_measurements": {"summary": "The valence offsets were compared with published measurements on 103 pairs, whatever face was measured, and the conduction offsets on 40, many of them derived from measured gaps. They were 0.91 and 0.93 eV off (root mean square). Half of the valence offsets were within 0.38 eV, but 19 missed by over 1 eV, and the worst by 3.9 eV. Sorted afterwards, those with a face that is said to be made neutral by a partly filled plane, or with a warning of a field, did no better than predicting no change, and those with a gap of over 6 eV were about 1.2 eV off. The work and the dipole are unchecked. About a fifth of the library was added after this comparison: most of its magnets, ordered alloys and semimetals, every crystal of over 24 atoms, and those with Pr, Nd or a noble gas.", "properties": {"valence offset": {"bar": "missed, with a mean error in a change of 0.92 eV, against a bar of 0.35 and 1.76 for predicting no change", "least_change_taken_as_resolved": "0.95 eV"}, "conduction offset": {"bar": "missed, with a mean error in a change of 0.70 eV, against a bar of 0.35 and 1.42 for predicting no change", "least_change_taken_as_resolved": "0.95 eV"}}}, "known_limit": "Our DFT code often warns that a k-mesh, which is shifted off Γ, lacks the crystal's symmetry. For 107 bulk crystals with that warning, the HSE06 gaps were within 0.1 eV of VASP's. Its effect on the slabs is untested.", "warnings": ["Spin–orbit coupling may close or invert Ge₂Sb₂Te₅'s gap, which these edges don't allow for, so they may be out by a few tenths of an eV.", "Ge₂Sb₂Te₅ is a small ordered cell, which stands for a crystal whose mixed atoms are usually disordered. Its gap and band edges may differ from a random one's by a few tenths of an eV.", "Nothing tests how far the two crystals would react in time, or whether this interface could be grown. Other faces, endings or oxygen contents can give very different values."], "caution": "Some of these results are doubtful; see the notes after them.", "substrate": {"formula": "Ag2ZnSnS4", "space_group": "I-42m", "lattice_lengths_A": [5.451, 5.451, 12.152], "face": "(110)", "cells_in_the_ending": 1, "outer_planes_before_relaxing": "AgS, ZnSnS₂ at 2.0 Å (the cut goes through a plane of Ag₂S₂, and leaves it partly filled, with AgS)", "on_the_relaxed_bare_face": "each element's outermost atom lies at a depth of 0.0 Å for S, 0.9 Å for Ag, 2.0 Å for Sn and 2.6 Å for Zn", "hse06_gap_eV": 1.32, "r2scan_rvv10_gap_without_spin_orbit_coupling_eV": 0.64, "spin_orbit_coupling_included": true, "bare_ionisation_energy_eV": 6.53, "bare_electron_affinity_eV": 5.2}, "film": {"formula": "Ge2Sb2Te5", "space_group": "P-3m1", "lattice_lengths_A": [4.243, 4.243, 17.33], "face": "(0001)", "cells_in_the_ending": 1, "outer_planes_before_relaxing": "Te, Sb at 1.7 Å", "on_the_relaxed_bare_face": "each element's outermost atom lies at a depth of 0.0 Å for Te, 1.7 Å for Sb and 5.4 Å for Ge", "note": "The lattice lengths are the unstrained crystal's, and the bare levels the strained film's.", "hse06_gap_eV": 0.33, "r2scan_rvv10_gap_without_spin_orbit_coupling_eV": 0.37, "spin_orbit_coupling_included": true, "bare_ionisation_energy_eV": 4.64, "bare_electron_affinity_eV": 4.31}, "fit": "3 cells of Ge₂Sb₂Te₅(0001) on 1 of Ag₂ZnSnS₄(110), with [01-10] along [1-11], in 46.8 Å² and 102 atoms; the film is strained by +4.9% and −4.5% in the plane and +0.4% along its normal", "values": {"valence_offset_eV": 0.79, "conduction_offset_eV": -0.2, "work_of_separation_J_per_m2": 0.33, "shortest_distance_across_A": 2.73, "interface_dipole_eV": -1.1, "alignment": "straddling (type I), with the lower conduction edge in Ge₂Sb₂Te₅ and the higher valence edge in Ge₂Sb₂Te₅"}, "standard_errors": {}, "definitions": {"valence_offset_eV": "The film's valence edge less the substrate's.", "conduction_offset_eV": "The film's conduction edge less the substrate's.", "work_of_separation_J_per_m2": "The energy to part the interface into two relaxed slabs, with the film still strained.", "shortest_distance_across_A": "The shortest distance between an atom of the substrate and one of the film.", "interface_dipole_eV": "How far joining raises the film's levels against the substrate's, from where a common vacuum level puts them."}, "search": ["the learned potential PET-MAD, with D3's dispersion, relaxed 32 placings, and has a work of separation of 0.31 J/m² for this one", "Ag₂ZnSnS₄ ends, before relaxing and in one cell of its face, in AgS, ZnSnS₂ at 2.0 Å (the cut goes through a plane of Ag₂S₂, and leaves it partly filled, with AgS)", "Ge₂Sb₂Te₅ ends, before relaxing and in one cell of its face, in Te, Sb at 1.7 Å"], "other_endings": [], "bonding": "shortest distance across 2.73 Å (Te–Ag, the film's atom first); contacts within 1.17 times their covalent radii and 0.7 Å of both atoms' shortest: Te–Ag 4.3 per nm² at 2.73–3.21 Å", "structure": {"cell_A": [[7.195, 0.0, 0.0], [-3.066, 6.509, 0.0], [0.0, 0.0, 71.68]], "symbols": "S Ag Zn Sn S S S Ag Ag S Zn Sn S S S Ag Ag S Zn Sn S S S Ag Ag S Zn Sn S S S Ag Ag S Zn Sn S S S Ag Ag S Zn Sn S S Ag S Te Sb Te Ge Te Ge Te Sb Te Te Sb Te Ge Te Ge Te Sb Te Te Sb Te Ge Te Ge Te Sb Te Te Sb Te Ge Te Ge Te Sb Te Te Sb Te Ge Te Ge Te Sb Te Te Sb Te Ge Te Ge Te Sb Te", "substrate_atoms": 48, "positions_from_the_learned_potential_A": [[-2.11, 5.61, 7.33], [0.05, 5.73, 8.19], [1.78, 3.29, 9.95], [-2.94, 6.49, 9.32], [1.97, 5.53, 9.52], [-0.13, 2.4, 9.18], [3.32, 2.48, 11.4], [-1.34, 3.27, 11.21], [0.46, 6.43, 11.38], [-1.95, 5.74, 11.44], [-3.07, 6.51, 13.33], [2.06, 3.25, 13.33], [-0.17, 2.34, 13.33], [1.94, 5.67, 13.33], [-1.88, 5.76, 15.21], [0.53, 6.51, 15.26], [-1.53, 3.25, 15.26], [3.25, 2.51, 15.31], [2.06, 3.25, 17.18], [-3.07, 6.51, 17.18], [1.89, 5.59, 17.18], [-0.12, 2.42, 17.18], [3.25, 2.51, 19.06], [-1.53, 3.25, 19.11], [0.53, 6.51, 19.11], [-1.88, 5.76, 19.16], [-3.07, 6.51, 21.04], [2.06, 3.25, 21.04], [-0.17, 2.34, 21.04], [1.94, 5.67, 21.04], [-1.88, 5.76, 22.92], [0.53, 6.51, 22.97], [-1.53, 3.25, 22.97], [3.25, 2.51, 23.01], [2.06, 3.25, 24.89], [-3.07, 6.51, 24.89], [1.89, 5.59, 24.89], [-0.12, 2.42, 24.89], [3.34, 2.4, 26.58], [-1.45, 3.25, 26.96], [0.79, 6.4, 27.12], [-1.85, 5.78, 26.89], [6.84, 0.03, 28.38], [2.25, 2.99, 28.66], [-0.12, 2.25, 28.9], [2.0, 5.37, 29.11], [5.42, 3.15, 30.64], [3.5, 1.67, 30.14], [0.61, 4.57, 64.35], [3.1, 4.73, 62.65], [1.72, 2.55, 60.63], [0.85, 4.96, 58.98], [3.14, 4.77, 57.21], [1.87, 2.78, 55.5], [0.76, 4.83, 53.83], [3.26, 4.98, 51.82], [1.87, 2.77, 50.11], [0.72, 4.76, 46.94], [3.18, 4.86, 45.24], [1.77, 2.62, 43.24], [0.85, 4.96, 41.59], [3.14, 4.77, 39.82], [1.87, 2.78, 38.11], [0.81, 4.89, 36.45], [3.33, 5.07, 34.38], [1.88, 2.9, 32.7], [0.26, 0.23, 64.35], [2.75, 0.39, 62.65], [-1.7, 4.72, 60.63], [0.5, 0.62, 58.98], [2.79, 0.44, 57.21], [-1.55, 4.95, 55.5], [0.41, 0.49, 53.83], [2.91, 0.64, 51.82], [-1.55, 4.94, 50.11], [0.37, 0.42, 46.94], [2.83, 0.52, 45.24], [-1.66, 4.79, 43.24], [0.5, 0.62, 41.59], [2.79, 0.44, 39.82], [-1.55, 4.95, 38.11], [0.45, 0.54, 36.43], [3.06, 0.85, 34.41], [-1.47, 5.03, 32.62], [4.03, 2.4, 64.35], [-0.67, 2.56, 62.65], [5.14, 0.38, 60.63], [4.27, 2.79, 58.98], [-0.63, 2.6, 57.21], [5.29, 0.61, 55.5], [4.18, 2.66, 53.83], [-0.51, 2.81, 51.82], [5.29, 0.6, 50.11], [4.14, 2.59, 46.94], [-0.59, 2.69, 45.24], [5.19, 0.45, 43.24], [4.27, 2.79, 41.59], [-0.63, 2.6, 39.82], [5.29, 0.61, 38.11], [4.2, 2.69, 36.47], [-0.4, 2.95, 34.43], [5.42, 0.69, 32.72]], "relaxed_positions_A": [[-2.11, 5.61, 7.33], [0.05, 5.73, 8.19], [1.78, 3.29, 9.95], [-2.94, 6.49, 9.32], [1.97, 5.53, 9.52], [-0.13, 2.4, 9.18], [3.32, 2.48, 11.4], [-1.34, 3.27, 11.21], [0.46, 6.43, 11.38], [-1.95, 5.74, 11.44], [-3.07, 6.51, 13.33], [2.06, 3.25, 13.33], [-0.17, 2.34, 13.33], [1.94, 5.67, 13.33], [-1.88, 5.76, 15.21], [0.53, 6.51, 15.26], [-1.53, 3.25, 15.26], [3.25, 2.51, 15.31], [2.06, 3.25, 17.18], [-3.07, 6.51, 17.18], [1.89, 5.59, 17.18], [-0.12, 2.42, 17.18], [3.25, 2.51, 19.06], [-1.53, 3.25, 19.11], [0.53, 6.51, 19.11], [-1.88, 5.76, 19.16], [-3.07, 6.51, 21.04], [2.06, 3.25, 21.04], [-0.17, 2.34, 21.04], [1.94, 5.67, 21.04], [-1.88, 5.76, 22.92], [0.53, 6.51, 22.97], [-1.53, 3.25, 22.97], [3.25, 2.51, 23.01], [2.06, 3.25, 24.89], [-3.07, 6.51, 24.89], [1.89, 5.59, 24.89], [-0.12, 2.42, 24.89], [3.33, 2.39, 26.59], [-1.46, 3.22, 26.95], [0.77, 6.4, 27.12], [-1.85, 5.77, 26.88], [6.85, 0.04, 28.37], [2.25, 3.0, 28.66], [-0.11, 2.26, 28.9], [2.0, 5.38, 29.11], [5.46, 3.13, 30.67], [3.51, 1.69, 30.16], [0.62, 4.59, 64.38], [3.11, 4.75, 62.68], [1.73, 2.56, 60.67], [0.86, 4.98, 59.01], [3.15, 4.79, 57.24], [1.87, 2.8, 55.54], [0.77, 4.85, 53.86], [3.27, 5.0, 51.85], [1.87, 2.79, 50.14], [0.73, 4.78, 46.98], [3.19, 4.88, 45.28], [1.77, 2.64, 43.27], [0.86, 4.98, 41.62], [3.15, 4.79, 39.85], [1.87, 2.8, 38.14], [0.81, 4.89, 36.45], [3.34, 5.08, 34.38], [1.88, 2.88, 32.69], [0.27, 0.25, 64.38], [2.76, 0.41, 62.68], [-1.69, 4.73, 60.67], [0.5, 0.64, 59.01], [2.79, 0.45, 57.24], [-1.55, 4.97, 55.54], [0.42, 0.51, 53.86], [2.92, 0.66, 51.85], [-1.55, 4.96, 50.14], [0.38, 0.44, 46.98], [2.83, 0.54, 45.28], [-1.65, 4.81, 43.27], [0.5, 0.64, 41.62], [2.79, 0.45, 39.85], [-1.55, 4.97, 38.14], [0.43, 0.53, 36.43], [3.06, 0.86, 34.42], [-1.48, 5.02, 32.62], [4.04, 2.42, 64.38], [-0.66, 2.58, 62.68], [5.15, 0.4, 60.67], [4.28, 2.81, 59.01], [-0.63, 2.62, 57.24], [5.29, 0.63, 55.54], [4.19, 2.68, 53.86], [-0.5, 2.83, 51.85], [5.29, 0.62, 50.14], [4.15, 2.61, 46.98], [-0.59, 2.71, 45.28], [5.19, 0.47, 43.27], [4.28, 2.81, 41.62], [-0.63, 2.62, 39.85], [5.29, 0.63, 38.14], [4.19, 2.68, 36.48], [-0.39, 2.97, 34.44], [5.4, 0.67, 32.72]], "largest_force_eV_per_A": 0.023}, "notes_on_the_results": {"warnings": ["Ag₂ZnSnS₄'s bare levels, and so the dipole, are those of its partly filled plane, and may be far from a real surface's. So may the line-up, where the crystals hardly bond.", "Alone, the slab of Ge₂Sb₂Te₅ has states deep in its gap, as a face that isn't fully reconstructed does. Its bare levels, the dipole and the work may therefore be far from a real surface's, and so may the line-up where the crystals hardly bond."]}, "run_times": ["structure search with the learned potential PET-MAD and D3 (102 atoms): 140 s on 16 vCPUs (AMD EPYC).", "r²SCAN+rVV10 potentials and edges of a bulk crystal in our DFT code, 2 runs (8 to 9 atoms): 5 to 9 s each on 16 vCPUs (AMD EPYC).", "HSE06 band edges of a bulk crystal in our DFT code, 2 runs (8 to 9 atoms): 12 to 17 s each on 16 vCPUs (AMD EPYC).", "r²SCAN+rVV10 relaxation of a slab in our DFT code, 3 runs (48 to 102 atoms): 54 to 814 s each on 16 vCPUs (Intel Xeon).", "r²SCAN+rVV10 single point of a slab in our DFT code, 3 runs (48 to 102 atoms): 51 to 282 s each on 16 vCPUs (Intel Xeon)."]}